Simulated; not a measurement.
{"formula": "K2BeH4", "space_group": "Pnma", "property": "relaxed structure and formation energy", "method": {"name": "r²SCAN", "program": "dft", "known_error": "On compounds other than oxides and halides in our tests, it missed measured formation enthalpies by 0.06 eV per atom and volumes by 1.6% on average. Its competing phases and elements may have used any of our builds. Put on one zero, their energies agreed within 0.13 meV per atom in nine of ten, but about one magnetic run in fifty ended in another state."}, "notes": ["A learned potential took the relaxation's first steps, and DFT finished it. No distortion of lower symmetry was looked for, except any that an order of spins or orbitals brings, so the crystal may be unstable against one.", "The hull is built from a list of measured and predicted phases of these elements, in the same method. Most of those were relaxed by a learned potential and then loosely by DFT, which in a few left the potential's cell as it was.", "The formation energy leaves out zero-point energy, which matters with so much hydrogen.", "A label such as K1 counts that element's sites, in the structure's order.", "The formation energy is relative to bcc K, hcp Be and H₂ molecules.", "The gap in r²SCAN is typically 20 to 30% too narrow, by our tests."], "values": {"formation_energy_eV_per_atom": -0.379, "energy_above_hull_meV_per_atom": 0, "cohesive_energy_eV_per_atom": 2.5, "band_gap_eV": 5.28, "gap_is_direct": false, "least_direct_gap_eV": 5.33, "density_g_per_cm3": 1.51, "volume_Å3_per_atom": 14.36, "magnetic_order": "none", "dimensions_of_bonding": 3, "is_polar": false, "nearest_neighbours_Å": {"Be–H": 1.45, "K–H": 2.69}, "neighbours": {"K1": "9 H at 2.69 to 2.91 Å", "K2": "11 H at 2.80 to 3.10 Å and 2 Be at 3.10 and 3.17 Å (Be–K–Be 105°)", "Be": "4 H (3 at 1.45 and 1 at 1.46 Å) [BeH₄ tetrahedron]", "H1": "1 Be at 1.46 Å and 5 K at 2.69 to 3.04 Å", "H2": "1 Be at 1.45 Å and 5 K at 2.72 to 3.10 Å", "H3": "1 Be at 1.45 Å and 5 K at 2.72 to 2.96 Å"}, "shortest_distances_of_other_pairs_Å": {"K–K": 3.64}, "lowest_mixture_of_other_formulas": [{"formula": "K3BeH5", "space_group": "I4/mcm", "share_of_atoms": 0.643, "formation_energy_eV_per_atom": -0.354, "structure_is_by_analogy": true}, {"formula": "KBeH3", "space_group": "P2_1/c", "share_of_atoms": 0.357, "formation_energy_eV_per_atom": -0.318, "structure_is_by_analogy": true}], "energy_above_that_mixture_meV_per_atom": -38}, "structure": {"cell": {"a": 7.524, "b": 5.524, "c": 9.677}, "sites": [["K", "4c", 0.0157, 0.25, 0.183], ["K", "4c", 0.3441, 0.25, 0.9032], ["Be", "4c", 0.2559, 0.25, 0.5833], ["H", "4c", 0.1949, 0.25, 0.4402], ["H", "4c", 0.4486, 0.25, 0.5932], ["H", "8d", 0.186, 0.0358, 0.6511]], "relaxed_in": "r²SCAN", "before_relaxation": {"source": "a guess, made by putting other elements into another crystal's structure, and relaxing or resizing it with learned potentials", "space_group": "Pnma", "cell": {"a": 7.462, "b": 5.52, "c": 9.694}, "sites": [["K", "4c", 0.0149, 0.25, 0.1808], ["K", "4c", 0.3456, 0.25, 0.9038], ["Be", "4c", 0.2579, 0.25, 0.5859], ["H", "4c", 0.192, 0.25, 0.4431], ["H", "4c", 0.453, 0.25, 0.595], ["H", "8d", 0.1883, 0.0339, 0.6543]]}}, "notes_on_the_results": {"notes": ["Learned potentials relaxed some other structures of this formula and put them higher, and DFT didn't calculate them, so one may still be lower. The nearest are in space groups P2_1/m and I4/mmm, and are estimated to lie about 25 and 225 meV per atom higher.", "The relaxed crystal is itself among the listed phases, one built by analogy with a form of K₂ZnH₄.", "No moments survive from a start with parallel spins.", "The band gap is indirect, from a point near k = (0, 0.2, 0) to a point near k = (0, 0.37, 0). At their nearest, the two edges' k-points lie 0.19 Å⁻¹ apart. The least direct gap lies at a point near k = (0, 0.33, 0). Here k is in the reciprocal axes of the conventional cell."]}, "run_times": {"relaxation_and_ground_state": ["The learned potential PET-MAD, first guess at the structure, which DFT may not use (28 atoms): 13 s on 4 vCPUs (AMD EPYC).", "r²SCAN single point (28 atoms, 24 k-points, spin-polarised): 20 s on 4 vCPUs (Intel Xeon).", "r²SCAN single point (28 atoms, 96 k-points): 6 s on 16 vCPUs (AMD EPYC).", "r²SCAN relaxation (28 atoms, 24 k-points, 5 steps): 8 s on 16 vCPUs (AMD EPYC).", "r²SCAN single point with band energies, 2 runs (28 atoms, 24 k-points): 5 s (bands at 59 k-points) and 5 s (bands at 25 k-points) on 16 vCPUs (AMD EPYC).", "Together these used 8.6 vCPU-minutes."]}}